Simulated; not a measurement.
{"title": "Diffusion of Pd through WSi₂, as an interstitial", "series": ["Guests in WSi₂, between the sites", "Pd in silicides, between the sites"], "method": "Plane-wave PAW DFT in our DFT code, in a neutral periodic cell of the ideal crystal, of fixed size, at 0 K, with no zero-point energy or spin–orbit coupling. The learned potential PET-OMat-S 1.0 proposed starting structures, and gives none of the values. r²SCAN relaxed them with quicker settings: a 2×2×2 k-mesh, a smearing of 0.2 eV, coarser grids, larger cores for a host's late metals, and plane waves that fade out around 390 eV. r²SCAN's energies are single points at those structures, on a 5×5×5 mesh (interpolated from a coarser one) with that cutoff at 390 eV and a search for lower electronic and magnetic states, and are extrapolated from a smearing of 0.1 eV to none. PBEsol, RPBE and optB86b-vdW gave single points on the coarse mesh, with spin only where r²SCAN has moments and with those structures stretched to each one's own lattice, and take r²SCAN's correction for the mesh.", "search": "The potential found 7 forms and tried 45 paths between them. r²SCAN then made 10 relaxations, screened the saddles that could matter by single points, and made 7 climbing-image elastic bands, from bent starts. No saddle's vibrations were calculated. The search lets the guest push out a host atom that stays near, but adds no other defect to the ideal crystal. This is diffusion through the perfect lattice, while in a real film grain boundaries are often much faster.", "definitions": "The migration barrier is the highest saddle of the lowest path found on which the guest can travel without end, over the defect's lowest form. The highest saddle over the guest's own element is the solution energy plus the barrier. The guest comes from face-centred cubic Pd. A relaxation volume is by how much the defect would swell the crystal at a fixed shape (which the bulk modulus also assumes), and directions are on the conventional cell's three axes.", "known_errors": "Interstitials' barriers in compounds haven't been checked against measurements. In tests, a final mesh 1.6 times as dense moved 9 barriers by 0.01 eV on average (0.4% of their size, and 0.03 eV at most), and 21 vacancies' formation energies by 0.03 eV on average (1.4% of their size, and 0.13 eV at most). Cells of twice the size moved 14 barriers by 0.09 eV on average (3.0% of their size, and 0.39 eV at most), and 12 vacancies' formation energies by 0.07 eV on average (2.3% of their size, and 0.29 eV at most). VASP in our DFT code's place moved 7 barriers by 0.01 eV on average (0.3% of their size, and 0.02 eV at most), and 4 vacancies' formation energies by 0.01 eV on average (0.3% of their size, and 0.02 eV at most). The search can miss a lower path or form. Of 53 routes that a test searched again, twice as hard and with other potentials, 4 ended with a saddle or a resting form over 0.1 eV lower, and 2 with one that much higher, by up to 23% of the barrier. ", "host": {"name": "WSi₂", "structure": "tetragonal MoSi₂ type", "space_group": "I4/mmm (139)", "r²SCAN lattice constants, Å": [3.212, 3.212, 7.804], "r²SCAN bulk modulus, GPa": 234, "supercell": "192 sites, at least 15.03 Å from their images", "formation energy, eV per atom": {"r²SCAN": -0.31, "PBEsol": -0.45, "RPBE": -0.3, "optB86b-vdW": -0.31}, "r²SCAN mean Bader charges, e": {"W": 0.09, "Si": -0.04}, "r²SCAN chemical potentials, in eV from the pure elements'": {"W-rich": {"W": 0.0, "Si": -0.47}, "Si-rich": {"W": -0.94, "Si": 0.0}}}, "values": {"migration barrier, eV": {"r²SCAN": 3.31, "PBEsol": 3.33, "RPBE": 3.13, "optB86b-vdW": 3.21}, "solution energy, eV": {"r²SCAN": 4.45, "PBEsol": 4.24, "RPBE": 4.12, "optB86b-vdW": 4.04}, "highest saddle over the guest's own element, eV": {"r²SCAN": 7.76, "PBEsol": 7.57, "RPBE": 7.25, "optB86b-vdW": 7.25}, "directions": "That barrier is for travel within the (0 0 1) plane or any equivalent.", "migration barrier in all three dimensions (an upper bound), eV": {"r²SCAN": 3.86, "PBEsol": 3.79, "RPBE": 3.58, "optB86b-vdW": 3.64}, "agreement": "r²SCAN, PBEsol, RPBE and optB86b-vdW put the migration barrier from 3.13 to 3.33 eV, a spread of 6% of r²SCAN's value."}, "rates": {"about": "Each is log₁₀ of a rate in s⁻¹, as ν exp(−E/kT) with that functional's energy. ν is 6.1 THz, the frequency in a sine-shaped well of the limiting hop's r²SCAN height, length and mass. That leaves out the entropy and the number of equivalent hops, which can add two or more decades, and an error of 0.1 eV is 0.75 decades at 400 °C.", "one interstitial's passages over the highest saddle": {"100 °C": {"r²SCAN": -31.9, "PBEsol": -32.2, "RPBE": -29.4, "optB86b-vdW": -30.5}, "400 °C": {"r²SCAN": -12.0, "PBEsol": -12.2, "RPBE": -10.6, "optB86b-vdW": -11.2}, "800 °C": {"r²SCAN": -2.8, "PBEsol": -2.9, "RPBE": -1.9, "optB86b-vdW": -2.3}}}, "the lowest form, in r²SCAN": {"form": "The guest lies off the sites, 1.74 Å from the nearest.", "guest's nearest atoms' distances, Å": {"Si": [2.16, 2.16, 2.16, 2.16], "W": [2.66, 2.66, 2.66, 2.66]}, "guest's Bader charge, e": -2.5, "guest's Bader volume, Å³": 18.2, "guest's moment, μB": 0.0, "relaxation volume, Å³": 25.1, "atoms around the guest (x y z from it, Å)": "Si 0.00 2.05 -0.69; Si 0.00 -2.05 -0.69; Si -2.05 0.00 0.69; Si 2.05 0.00 0.69; W 0.00 -1.71 2.03; W 0.00 1.71 2.03; W -1.71 0.00 -2.03; W 1.71 0.00 -2.03"}, "the highest saddle, in r²SCAN": {"on a hop in which": "the guest moves 1.8 Å and an atom of Si moves 1.75 Å", "guest's nearest atoms' distances, Å": {"Si": [2.13, 2.17, 2.38, 2.4], "W": [2.48, 2.67, 2.69]}, "guest's moment, μB": 0.0, "relaxation volume, Å³": 28.2, "atoms around the guest (x y z from it, Å)": "Si -1.78 -1.13 0.27; Si 1.72 0.70 1.13; Si -0.20 2.35 -0.37; Si -1.91 0.96 1.08; W 1.57 0.71 -1.79; W -0.25 -1.09 2.43; W -1.98 0.65 -1.69; Si -0.21 -0.95 -2.80; Si 1.34 -2.51 0.99; Si 2.97 -0.98 -0.35; W -0.22 2.28 2.33; W 1.41 -2.60 -1.64"}, "path": {"about": "Energies here are r²SCAN's with the quicker settings, over form A, which is the lowest with the final ones. These hops can be repeated without end, and each round advances the guest by 3.21 Å along [1 0 0] on average.", "forms": {"A": {"energy, eV": 0.0, "form": "The guest lies off the sites, 1.74 Å from the nearest."}, "B": {"energy, eV": 1.64, "form": "The guest is on a site of Si, 0.47 Å from its centre. An atom of Si lies off the sites, 2.14 Å from the guest."}}, "hops": [{"from": "A", "to": "B", "in which": "the guest moves 1.8 Å and an atom of Si moves 1.75 Å", "top, eV": 3.29}, {"from": "B", "to": "A", "in which": "the guest moves 1.8 Å and an atom of Si moves 1.75 Å", "top, eV": 3.29}]}, "run_times": ["r²SCAN relaxation of the perfect supercell, in our DFT code (192 atoms): 130 s on 16 vCPUs (AMD EPYC).", "r²SCAN single points at the full cutoff, on the fine mesh with a search for lower electronic states, and on the coarse mesh, in our DFT code, 4 runs (192 to 193 atoms): 560 to 2,199 s each on 32 vCPUs (AMD EPYC, Intel Xeon).", "single points in PBEsol, RPBE, optB86b-vdW, in our DFT code, 2 runs (192 to 193 atoms): 189 to 1,115 s each on 8 vCPUs (AMD EPYC).", "relaxations of a reference crystal or molecule in each functional, in our DFT code, 8 runs (1 to 8 atoms): 4 to 53 s each on 8 vCPUs (AMD EPYC, Intel Xeon).", "a search for forms and paths with the learned potential PET-OMat-S 1.0, which only proposes structures, 2 runs (193 atoms): 765 to 1,061 s each on 8 vCPUs (AMD EPYC, Intel Xeon).", "a stretch of the search for the lowest path, which is many r²SCAN relaxations and elastic bands, in our DFT code, 3 runs (193 atoms): 2,684 to 3,183 s each on 16 vCPUs (AMD EPYC, Intel Xeon)."]}